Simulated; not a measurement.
{"formula": "Rh4Zn3Ge", "space_group": "R-3m", "property": "plasma frequency and Fermi velocity", "method": {"name": "r²SCAN", "program": "The DFT code and BoltzTraP2 26.3.1", "known_error": "In our tests on 28 metals, its plasma frequencies missed the measured ones by 13% in the median and were mostly too high, most of all in the magnets Fe and FeSn, at 1.7 and 2.6 times the measured."}, "notes": ["BoltzTraP2 interpolated the bands from 213 irreducible k-points. The sums over the Fermi surface are at 300 K, without spin–orbit coupling. The plasma frequency is Drude's, unscreened. All electrons are taken to have one mean free path λ, which isn't calculated. Correlations that make electrons heavier are left out."], "values": {"plasma_frequency_eV": 5.56, "rms_fermi_velocity_1e5_m_per_s": 7.55, "resistivity_times_mean_free_path_1e-16_ohm_m2": 12.6, "lowest_plasma_frequency_eV": 5.12, "highest_plasma_frequency_eV": 5.77, "resistivity_times_mean_free_path_along_best_axis_1e-16_ohm_m2": 12.0, "resistivity_times_mean_free_path_along_worst_axis_1e-16_ohm_m2": 14.1}, "structure": {"cell": {"a": 4.229, "c": 20.66}, "sites": [["Rh", "6c", 0, 0, 0.1282], ["Rh", "6c", 0, 0, 0.3789], ["Zn", "3a", 0, 0, 0], ["Zn", "6c", 0, 0, 0.2547], ["Ge", "3b", 0, 0, 0.5]], "relaxed_in": "r²SCAN", "starting_structure": "a guess, made by putting other elements into another crystal's structure, and relaxing or resizing it with learned potentials"}, "ground_state": {"method": "r²SCAN", "program": "dft", "energy_above_hull_meV_per_atom": 0, "magnetic_order": "none"}, "notes_on_the_results": {"notes": ["The plasma frequency is 5.77 eV in the ab plane and 5.12 along c, with a root mean square of 5.56. On their own k-mesh, these sums have 0.28 states per eV and atom at the Fermi level.", "The resistivity times λ is 12.0 × 10⁻¹⁶ Ω m² in the ab plane and 14.1 along c, with a harmonic mean of 12.6."]}, "run_times": {"this_property": ["r²SCAN single point with band energies (8 atoms, 500 k-points, bands at 98 k-points): 14 s on 4 vCPUs (AMD EPYC).", "r²SCAN single point with band energies, 2 runs (8 atoms, 500 k-points): 8 s (bands at 213 k-points) and 13 s (bands at 320 k-points) on 16 vCPUs.", "BoltzTraP2, band interpolation and Boltzmann transport, 2 runs (8 atoms, 5 bands): 13 s (213 irreducible k-points) and 15 s (98 irreducible k-points) on 4 vCPUs (AMD EPYC).", "Together these used 8.4 vCPU-minutes."]}}